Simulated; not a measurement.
{"material": "Pm-3m ScPd₃(100) on Fm-3m LaAs(100)", "family": "metals on semiconductors and insulators", "design": {"substrate": "LaAs", "film": "ScPd3", "fit": 1}, "method": "Our DFT code. r²SCAN+rVV10 with PAW at 480 eV and a dipole correction, on two stoichiometric slabs that meet at one interface, in vacuum. A metal's slab is about 12 Å thick, and another's about 18 to 22 Å, or less in the densest crystals. The learned potential PET-MAD, with D3, thins the strained film, relaxes each slab's far face, and searches the placings of a few stored endings. It moves a magnetic metal, and some other magnets, only as a whole, and those thin as a usual metal does. For up to three pairs of endings, DFT then relaxes up to 6 Å on each side of the interface, with the rest of the film rigid, and the same atoms of each slab alone. The values are those of the pair with the highest work of separation less the cost of its two cuts, which is the potential's less what the bare slabs gain in DFT. Band edges are the unstrained bulk crystals' in HSE06, plus spin–orbit shifts from r²SCAN in VASP where an element is as heavy as Cu (in a magnet, only with Se, Br, Te or I). They are lined up by the atoms' potentials in each slab's middle, and followed to the interface along any field there. Where a metal's carriers enter r²SCAN's own bands, they are read just behind the relaxed atoms. The crystals were relaxed once beforehand in VASP's r²SCAN+rVV10, and PET-MAD ranked their faces.", "check_against_measurements": {"summary": "The barriers were compared with published measurements on 249 pairs, whatever face was measured and with a pair's two barriers related by its measured gap, and were 0.45 eV off for electrons and 0.53 for holes (root mean square), with the largest misses on wide gaps. Their differences between two substrates under one metal beat predicting none, though for electrons only narrowly without the gaps of over 5 eV, but those between two metals on one substrate didn't: they were 0.44 eV off against 0.38, though 70% of those measured at 0.2 eV or more had the right sign. The works were compared with those of 62 pairs, mostly from liquid drops on ceramics or glass and then raised by 28% (the median by which the solid metals' calculated surface energies exceed their liquids' measured surface tensions), and were 0.76 J/m² too high on average, most of all on nitrides, SiC and diamond, and their differences were worse than predicting none (1.04 against 0.54 J/m²). The dipole is unchecked. Where two metals' barriers were calculated to differ by 0.65 eV or more, the measured difference was typically a third of that, so a ranking of metals is the calculation's, and may not hold in real contacts. The 25 electron barriers that were calculated at 0.6 eV or less, with 1.5 eV or more for holes, were 0.5 eV too low on average. About a fifth of the library was added after this comparison: most of its magnets, ordered alloys and semimetals, every crystal of over 24 atoms, and those with Pr, Nd or a noble gas. Eleven electron barriers with those metals, seven of them Cr's, were then 0.77 eV off, or 0.43 without Cr on BN, which was 2.2 eV too low. Three more were stopped unfinished.", "properties": {"electron barrier": {"bar": "missed, with an error in a change of substrate of 0.63 eV, against a bar of 0.40 and 1.31 for predicting no change", "least_change_taken_as_resolved": "0.65 eV"}, "hole barrier": {"bar": "missed, with an error in a change of substrate of 0.80 eV, against a bar of 0.40 and 1.71 for predicting no change", "least_change_taken_as_resolved": "0.8 eV"}}, "failed": {"a barrier's change between two metals on one substrate": "an error of 0.44 eV, against a bar of 0.40 and 0.38 for predicting no change", "work of separation": "an error in a change of 1.04 J/m², against a bar of 0.45 and 0.54 for predicting no change"}}, "known_limit": "Against measurements of liquid metals on crystals with a gap, this method's works of separation did worse than predicting no change. They are those of ideal, clean faces, and can be many times the measured ones, above all on diamond, SiC and nitrides. Our DFT code often warns that a k-mesh, which is shifted off Γ, lacks the crystal's symmetry. For 107 bulk crystals with that warning, the HSE06 gaps were within 0.1 eV of VASP's. Its effect on the slabs is untested.", "no_result": "LaAs has no gap in HSE06 with spin–orbit coupling.", "run_times": ["structure search with the learned potential PET-MAD and D3 (124 atoms): 159 s on 16 vCPUs (AMD EPYC).", "r²SCAN+rVV10 potentials and edges of a bulk crystal in our DFT code (2 atoms): 5 s on 16 vCPUs (AMD EPYC).", "HSE06 band edges of a bulk crystal in our DFT code (2 atoms): 5 s on 16 vCPUs (AMD EPYC)."]}